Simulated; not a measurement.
{"formula": "Zr4VRu5", "space_group": "P4/mmm", "property": "magnetocrystalline anisotropy and orbital moments", "method": {"name": "r²SCAN with spin–orbit coupling, in the projected form, by second variation, summed by tetrahedra", "program": "dft", "known_error": "On 20 ferromagnetic metals in our tests, given their measured structures and orders, it had the measured easy direction for 16 and the anisotropy constant within a factor of two for 10, but another order can reverse its sign. r²SCAN has no unique form for spins that can tilt. On 60 random magnets with small cells, in the DFT code but with smearing, older PAW data and coarser k-meshes, the spin–orbit part in its multicollinear form, which we trust less, differed from the projected form's by a median of 21%, and had the other sign for 6. In the projected form, second variation came within 10% of self-consistent runs for 56 of the 58 of those that had both."}, "notes": ["In the calculated order, spins are opposed in half of the V–V pairs at 3.22 Å and in all at 4.56 Å. The real crystal's pattern can be another.", "The anisotropy is for 0 K, and includes the dipolar energy.", "The remaining notes are on the crystal's structure and ground state.", "r²SCAN can give a metal moments that are too large, or that the real one lacks, and can choose the wrong order."], "values": {"anisotropy_constant_MJ_per_m3": 0.069, "anisotropy_energy_meV_per_magnetic_atom": 0.071, "easy_axis": "a", "hard_axis": "c", "direction_is_clear_of_the_k_point_error": true}, "structure": {"cell": {"a": 3.223, "c": 15.943}, "sites": [["Zr", "2g", 0, 0, 0.1906], ["Zr", "2g", 0, 0, 0.3969], ["V", "1a", 0, 0, 0], ["Ru", "1d", 0.5, 0.5, 0.5], ["Ru", "2h", 0.5, 0.5, 0.0888], ["Ru", "2h", 0.5, 0.5, 0.2943]], "relaxed_in": "r²SCAN", "starting_structure": "a guess, made by putting other elements into a known structure and scaling its cell"}, "ground_state": {"method": "r²SCAN", "program": "dft", "energy_above_hull_meV_per_atom": 53, "magnetic_order": "antiferromagnetic"}, "notes_on_the_results": {"notes": ["Spin–orbit coupling is added to the collinear state by second variation. In r²SCAN the spin moments within atomic spheres are V ±1.10 μB.", "The easiest direction is a. Spins along b cost 0.071 meV per magnetic atom more, and along c, the hardest, 0.218. The barrier between the first two is K = 0.069 MJ/m³, to within about 0.002 from the k-points and how they are summed. The order has less symmetry than the crystal, and this is for the domain whose spins are reversed by the shortest step along b and kept by that along a.", "In meV per magnetic atom, the energy along b less that along a is made of +0.056 from spin–orbit coupling in second variation with smearing, +0.004 from removing the smearing and +0.012 from the dipolar fields between the atoms (without a sample's shape). Half the change in each element's spin–orbit energy is Zr −0.001, V +0.013, Ru +0.042. That splits what two elements cause together equally between them, and would add up to the first part if second order were exact.", "Orbital moments projected on orthogonalised (Löwdin) atomic orbitals are all under 0.002 μB.", "The dipolar part is summed over the spin density of the run without spin–orbit coupling. It leaves out each atom's field on itself, taking an atom to be all the points that lie nearest to it.", "In its projected form, r²SCAN sees the spin density only along the direction that is being tested, so a tilt of the spins away from that direction has no exchange field.", "The finest k-mesh has 1,120 points. The directions' energies are summed on it by tetrahedra, which have no smearing but converge more slowly with the k-mesh. The density, the spin and orbital moments and the elements' shares have a Gaussian smearing of 0.1 eV. The PAW data and the cutoff, of 495 eV, are the defaults of the DFT code."]}, "run_times": {"this_property": ["r²SCAN single point (20 atoms, 140 k-points, spin-polarised): 93 s on 8 vCPUs (Intel Xeon).", "NumPy and SciPy, dipolar sum over the spin density: 16 s on 8 vCPUs (Intel Xeon).", "r²SCAN single point with force-theorem magnetic anisotropy, continued from the converged state, 2 runs (20 atoms, 140 k-points, spin-polarised): 2.5 min and 10 min (1,120-point k-mesh for the non-self-consistent bands) on 8 vCPUs (Intel Xeon).", "Together these used 2.0 vCPU-hours."]}}